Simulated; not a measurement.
{"material": "Fm-3m MgO(100) on P2₁/c As₂Se₃(010)", "family": "junctions of semiconductors and insulators", "design": {"substrate": "As2Se3", "film": "MgO", "fit": 1}, "method": "One abrupt interface between two stoichiometric slabs in vacuum, at 0 K, with the film strained to the substrate. Indices are on the axes of each space group's standard setting. Each crystal was relaxed beforehand in r²SCAN+rVV10 in VASP. The learned potential PET-MAD ranked its faces and endings, and with D3 chose the arrangement, and but for magnetic metals and some other magnets set the film's thinning and inner displacements and each slab's far face, which DFT holds as they are. r²SCAN+rVV10 in our DFT code (PAW, 480 eV, dipole correction) relaxed up to 6 Å on each side of the interface, and the same atoms of each slab alone, for up to three pairs of endings. The values are those of the pair with the highest work of separation less the cost of its two cuts, which is the potential's less what the bare slabs gain in DFT. Band edges are those of the unstrained bulk crystals in HSE06, plus any spin–orbit shift from r²SCAN in VASP, lined up by the atoms' potentials in each slab's middle, and followed to the interface along any field there.", "check_against_measurements": {"summary": "The valence offsets were compared with published measurements on 103 pairs, whatever face was measured, and the conduction offsets on 40, many of them derived from measured gaps. They were 0.91 and 0.93 eV off (root mean square). Half of the valence offsets were within 0.38 eV, but 19 missed by over 1 eV, and the worst by 3.9 eV. Sorted afterwards, those with a face that is said to be made neutral by a partly filled plane, or with a warning of a field, did no better than predicting no change, and those with a gap of over 6 eV were about 1.2 eV off. The work and the dipole are unchecked. About a fifth of the library was added after this comparison: most of its magnets, ordered alloys and semimetals, every crystal of over 24 atoms, and those with Pr, Nd or a noble gas.", "properties": {"valence offset": {"bar": "missed, with a mean error in a change of 0.92 eV, against a bar of 0.35 and 1.76 for predicting no change", "least_change_taken_as_resolved": "0.95 eV"}, "conduction offset": {"bar": "missed, with a mean error in a change of 0.70 eV, against a bar of 0.35 and 1.42 for predicting no change", "least_change_taken_as_resolved": "0.95 eV"}}}, "known_limit": "Our DFT code often warns that a k-mesh, which is shifted off Γ, lacks the crystal's symmetry. For 107 bulk crystals with that warning, the HSE06 gaps were within 0.1 eV of VASP's. Its effect on the slabs is untested.", "warnings": ["Nothing tests how far the two crystals would react in time, or whether this interface could be grown. Other faces, endings or oxygen contents can give very different values."], "substrate": {"formula": "As2Se3", "space_group": "P2_1/c", "lattice_lengths_A": [4.306, 9.982, 12.828], "face": "(010)", "cells_in_the_ending": 1, "outer_planes_before_relaxing": "Se₂, As₂Se at 1.0 Å, As₂Se at 2.2 Å, Se₂ at 3.0 Å", "on_the_relaxed_bare_face": "each element's outermost atom lies at a depth of 0.0 Å for Se and 0.8 Å for As", "hse06_gap_eV": 1.96, "r2scan_rvv10_gap_without_spin_orbit_coupling_eV": 1.47, "spin_orbit_coupling_included": true, "bare_ionisation_energy_eV": 5.66, "bare_electron_affinity_eV": 3.7}, "film": {"formula": "MgO", "space_group": "Fm-3m", "lattice_lengths_A": [4.185, 4.185, 4.185], "face": "(100)", "cells_in_the_ending": 1, "outer_planes_before_relaxing": "MgO, MgO at 2.1 Å", "on_the_relaxed_bare_face": "each element's outermost atom lies at a depth of 0.0 Å for O and 0.0 Å for Mg", "note": "The lattice lengths are the unstrained crystal's, and the bare levels the strained film's.", "hse06_gap_eV": 6.69, "r2scan_rvv10_gap_without_spin_orbit_coupling_eV": 5.78, "spin_orbit_coupling_included": false, "bare_ionisation_energy_eV": 6.28, "bare_electron_affinity_eV": -0.41}, "fit": "6 cells of MgO(100) on 1 of As₂Se₃(010), with [001] along [100], in 52.2 Å² and 158 atoms; the film is strained by +2.9% and −3.5% in the plane and +0.5% along its normal", "values": {"valence_offset_eV": -0.78, "conduction_offset_eV": 3.95, "work_of_separation_J_per_m2": 0.38, "shortest_distance_across_A": 2.89, "interface_dipole_eV": -0.15, "alignment": "straddling (type I), with the lower conduction edge in As₂Se₃ and the higher valence edge in As₂Se₃"}, "standard_errors": {}, "definitions": {"valence_offset_eV": "The film's valence edge less the substrate's.", "conduction_offset_eV": "The film's conduction edge less the substrate's.", "work_of_separation_J_per_m2": "The energy to part the interface into two relaxed slabs, with the film still strained.", "shortest_distance_across_A": "The shortest distance between an atom of the substrate and one of the film.", "interface_dipole_eV": "How far joining raises the film's levels against the substrate's, from where a common vacuum level puts them."}, "search": ["the learned potential PET-MAD, with D3's dispersion, relaxed 32 placings, and has a work of separation of 0.59 J/m² for this one", "As₂Se₃ ends, before relaxing and in one cell of its face, in Se₂, As₂Se at 1.0 Å, As₂Se at 2.2 Å, Se₂ at 3.0 Å", "MgO ends, before relaxing and in one cell of its face, in MgO, MgO at 2.1 Å"], "other_endings": [], "bonding": "shortest distance across 2.89 Å (Mg–Se, the film's atom first); contacts within 1.17 times their covalent radii and 0.7 Å of both atoms' shortest: Mg–Se 3.8 per nm² at 2.89–2.95 Å", "structure": {"cell_A": [[4.306, 0.0, 0.0], [-0.109, 12.122, 0.0], [0.0, 0.0, 56.0]], "symbols": "Se Se As As Se Se As As Se Se Se Se As As Se Se As As Se Se Se Se As As Se Se As As Se Se Se Se As As Se Se As As Se Se Se Se As As Se Se As As Se Se Mg O Mg O Mg O Mg O Mg O Mg O Mg O Mg O Mg O Mg O Mg O Mg O Mg O Mg O Mg O Mg O Mg O Mg O Mg O Mg O Mg O Mg O Mg O Mg O Mg O Mg O Mg O Mg O Mg O Mg O Mg O Mg O Mg O Mg O Mg O Mg O Mg O Mg O Mg O Mg O Mg O Mg O Mg O Mg O Mg O Mg O Mg O Mg O Mg O Mg O Mg O Mg O Mg O Mg O", "substrate_atoms": 50, "positions_from_the_learned_potential_A": [[2.31, 10.37, 6.77], [2.38, 4.96, 6.92], [3.85, 12.05, 7.62], [3.94, 3.3, 7.76], [0.33, 7.64, 7.82], [2.53, 1.57, 8.76], [1.75, 9.35, 8.85], [1.75, 6.02, 8.97], [0.17, 11.0, 9.68], [0.22, 4.33, 9.85], [4.12, 7.92, 11.75], [4.18, 1.18, 12.04], [2.62, 6.2, 12.6], [2.61, 2.86, 12.82], [1.81, 10.65, 12.86], [4.01, 4.59, 13.82], [0.4, 8.92, 13.87], [0.52, 0.13, 14.09], [1.97, 7.25, 14.65], [2.02, 1.86, 14.94], [2.17, 10.26, 16.74], [2.23, 4.88, 17.03], [3.68, 11.99, 17.59], [3.8, 3.2, 17.81], [0.18, 7.53, 17.86], [2.39, 1.47, 18.82], [1.59, 9.26, 18.86], [1.58, 5.93, 19.08], [0.02, 10.94, 19.64], [0.07, 4.2, 19.93], [4.12, 7.92, 21.73], [4.18, 1.18, 22.02], [2.62, 6.2, 22.58], [2.61, 2.86, 22.8], [1.81, 10.65, 22.85], [4.01, 4.59, 23.81], [0.4, 8.92, 23.85], [0.52, 0.13, 24.07], [1.97, 7.25, 24.63], [2.02, 1.86, 24.92], [2.34, 10.41, 26.82], [2.38, 4.94, 26.93], [3.83, 12.12, 27.69], [3.9, 3.26, 27.75], [0.3, 7.66, 27.85], [2.56, 1.59, 28.95], [1.74, 9.33, 28.88], [1.75, 6.03, 28.97], [0.15, 10.95, 29.71], [0.17, 4.4, 29.79], [0.87, 7.63, 49.22], [3.03, 7.63, 49.23], [3.03, 7.63, 47.12], [0.87, 7.63, 47.11], [0.87, 7.63, 45.02], [3.02, 7.63, 45.01], [3.03, 7.63, 42.92], [3.04, 5.61, 42.92], [0.87, 7.63, 40.82], [3.03, 7.63, 40.82], [3.03, 7.63, 38.71], [3.01, 9.65, 38.71], [0.87, 7.63, 36.6], [3.03, 7.63, 36.63], [3.03, 7.63, 34.5], [0.87, 7.63, 34.54], [0.88, 7.63, 32.43], [3.03, 7.63, 32.4], [0.84, 11.67, 49.22], [2.99, 11.67, 49.23], [2.99, 11.67, 47.12], [0.83, 11.67, 47.11], [0.83, 11.67, 45.02], [2.99, 11.67, 45.01], [2.99, 11.67, 42.92], [3.01, 9.65, 42.92], [0.84, 11.67, 40.82], [2.99, 11.67, 40.82], [2.99, 11.67, 38.71], [3.08, 1.57, 38.71], [0.84, 11.67, 36.6], [2.99, 11.67, 36.64], [2.99, 11.67, 34.5], [0.83, 11.67, 34.54], [0.84, 11.68, 32.39], [2.97, 11.67, 32.45], [3.01, 9.65, 49.22], [0.85, 9.65, 49.23], [0.86, 9.65, 47.12], [3.01, 9.65, 47.11], [3.0, 9.65, 45.02], [0.85, 9.65, 45.01], [0.85, 9.65, 42.92], [0.87, 7.63, 42.92], [3.01, 9.65, 40.82], [0.85, 9.65, 40.82], [0.85, 9.65, 38.71], [0.84, 11.67, 38.71], [3.01, 9.65, 36.6], [0.86, 9.65, 36.63], [0.86, 9.65, 34.5], [3.01, 9.65, 34.53], [3.01, 9.66, 32.39], [0.86, 9.64, 32.42], [0.91, 3.59, 49.22], [3.06, 3.59, 49.23], [3.06, 3.59, 47.12], [0.91, 3.59, 47.11], [0.91, 3.59, 45.02], [3.06, 3.59, 45.01], [3.06, 3.59, 42.92], [3.08, 1.57, 42.92], [0.91, 3.59, 40.82], [3.06, 3.59, 40.82], [3.06, 3.59, 38.71], [3.04, 5.61, 38.71], [0.91, 3.59, 36.6], [3.06, 3.59, 36.64], [3.06, 3.58, 34.5], [0.9, 3.59, 34.54], [0.92, 3.58, 32.4], [3.04, 3.58, 32.46], [3.08, 1.57, 49.22], [0.93, 1.57, 49.23], [0.93, 1.57, 47.12], [3.08, 1.57, 47.11], [3.08, 1.57, 45.02], [0.93, 1.57, 45.01], [0.93, 1.57, 42.92], [0.84, 11.67, 42.92], [3.08, 1.57, 40.82], [0.93, 1.57, 40.82], [0.93, 1.57, 38.71], [0.91, 3.59, 38.71], [3.08, 1.57, 36.6], [0.93, 1.57, 36.64], [0.92, 1.57, 34.49], [3.08, 1.57, 34.54], [3.08, 1.57, 32.36], [0.92, 1.57, 32.42], [3.04, 5.61, 49.22], [0.89, 5.61, 49.23], [0.89, 5.61, 47.12], [3.04, 5.61, 47.11], [3.04, 5.61, 45.02], [0.89, 5.61, 45.01], [0.89, 5.61, 42.92], [0.91, 3.59, 42.92], [3.04, 5.61, 40.82], [0.89, 5.61, 40.82], [0.89, 5.61, 38.71], [0.87, 7.63, 38.71], [3.04, 5.61, 36.6], [0.89, 5.61, 36.64], [0.89, 5.6, 34.51], [3.05, 5.61, 34.54], [3.05, 5.6, 32.4], [0.9, 5.62, 32.44]], "relaxed_positions_A": [[2.31, 10.37, 6.77], [2.38, 4.96, 6.92], [3.85, 12.05, 7.62], [3.94, 3.3, 7.76], [0.33, 7.64, 7.82], [2.53, 1.57, 8.76], [1.75, 9.35, 8.85], [1.75, 6.02, 8.97], [0.17, 11.0, 9.68], [0.22, 4.33, 9.85], [4.12, 7.92, 11.75], [4.18, 1.18, 12.04], [2.62, 6.2, 12.6], [2.61, 2.86, 12.82], [1.81, 10.65, 12.86], [4.01, 4.59, 13.82], [0.4, 8.92, 13.87], [0.52, 0.13, 14.09], [1.97, 7.25, 14.65], [2.02, 1.86, 14.94], [2.17, 10.26, 16.74], [2.23, 4.88, 17.03], [3.68, 11.99, 17.59], [3.8, 3.2, 17.81], [0.18, 7.53, 17.86], [2.39, 1.47, 18.82], [1.59, 9.26, 18.86], [1.58, 5.93, 19.08], [0.02, 10.94, 19.64], [0.07, 4.2, 19.93], [4.12, 7.92, 21.73], [4.18, 1.18, 22.02], [2.62, 6.2, 22.58], [2.61, 2.86, 22.8], [1.81, 10.65, 22.85], [4.01, 4.59, 23.81], [0.4, 8.92, 23.85], [0.52, 0.13, 24.07], [1.97, 7.25, 24.63], [2.02, 1.86, 24.92], [2.28, 10.36, 26.79], [2.31, 4.9, 26.93], [3.78, 12.07, 27.66], [3.87, 3.24, 27.73], [0.27, 7.62, 27.81], [2.51, 1.55, 28.89], [1.67, 9.3, 28.87], [1.68, 5.99, 28.98], [0.08, 10.94, 29.69], [0.11, 4.35, 29.8], [0.88, 7.62, 49.26], [3.03, 7.62, 49.27], [3.03, 7.62, 47.16], [0.87, 7.62, 47.14], [0.87, 7.62, 45.06], [3.03, 7.62, 45.05], [3.03, 7.63, 42.96], [3.05, 5.61, 42.96], [0.88, 7.63, 40.86], [3.03, 7.63, 40.86], [3.03, 7.63, 38.75], [3.01, 9.65, 38.75], [0.88, 7.63, 36.65], [3.03, 7.63, 36.64], [3.03, 7.63, 34.53], [0.88, 7.63, 34.53], [0.88, 7.63, 32.45], [3.03, 7.63, 32.4], [0.84, 11.66, 49.26], [2.99, 11.66, 49.27], [2.99, 11.66, 47.16], [0.84, 11.66, 47.14], [0.84, 11.67, 45.06], [2.99, 11.67, 45.05], [2.99, 11.67, 42.96], [3.01, 9.65, 42.96], [0.84, 11.67, 40.86], [2.99, 11.67, 40.86], [2.99, 11.67, 38.75], [3.08, 1.57, 38.75], [0.84, 11.67, 36.65], [2.99, 11.66, 36.65], [2.99, 11.67, 34.53], [0.84, 11.66, 34.54], [0.85, 11.68, 32.44], [2.98, 11.67, 32.44], [3.01, 9.64, 49.26], [0.86, 9.64, 49.27], [0.86, 9.64, 47.16], [3.01, 9.64, 47.14], [3.01, 9.64, 45.06], [0.86, 9.65, 45.05], [0.86, 9.65, 42.96], [0.88, 7.63, 42.96], [3.01, 9.65, 40.86], [0.86, 9.65, 40.86], [0.86, 9.65, 38.75], [0.84, 11.67, 38.75], [3.01, 9.65, 36.65], [0.86, 9.64, 36.65], [0.86, 9.65, 34.54], [3.01, 9.64, 34.53], [3.01, 9.65, 32.43], [0.86, 9.64, 32.38], [0.91, 3.58, 49.26], [3.06, 3.58, 49.27], [3.07, 3.58, 47.16], [0.91, 3.58, 47.14], [0.91, 3.58, 45.06], [3.06, 3.58, 45.05], [3.07, 3.59, 42.96], [3.08, 1.57, 42.96], [0.91, 3.59, 40.86], [3.07, 3.59, 40.86], [3.07, 3.59, 38.75], [3.05, 5.61, 38.75], [0.91, 3.58, 36.65], [3.07, 3.59, 36.65], [3.07, 3.58, 34.54], [0.91, 3.59, 34.55], [0.93, 3.57, 32.45], [3.05, 3.58, 32.45], [3.08, 1.56, 49.26], [0.93, 1.56, 49.27], [0.93, 1.56, 47.16], [3.08, 1.56, 47.14], [3.08, 1.56, 45.06], [0.93, 1.56, 45.05], [0.93, 1.57, 42.96], [0.84, 11.67, 42.96], [3.08, 1.57, 40.86], [0.93, 1.57, 40.86], [0.93, 1.57, 38.75], [0.91, 3.59, 38.75], [3.08, 1.56, 36.65], [0.93, 1.56, 36.65], [0.93, 1.56, 34.54], [3.08, 1.56, 34.55], [3.08, 1.56, 32.43], [0.93, 1.56, 32.43], [3.05, 5.6, 49.26], [0.89, 5.6, 49.27], [0.9, 5.6, 47.16], [3.05, 5.6, 47.14], [3.04, 5.6, 45.06], [0.89, 5.6, 45.05], [0.89, 5.61, 42.96], [0.91, 3.59, 42.96], [3.05, 5.61, 40.86], [0.89, 5.61, 40.86], [0.89, 5.61, 38.75], [0.88, 7.63, 38.75], [3.05, 5.61, 36.65], [0.89, 5.61, 36.65], [0.89, 5.6, 34.54], [3.05, 5.61, 34.54], [3.05, 5.6, 32.44], [0.9, 5.61, 32.4]], "largest_force_eV_per_A": 0.037}, "run_times": ["structure search with the learned potential PET-MAD and D3 (158 atoms): 256 s on 16 vCPUs (AMD EPYC).", "r²SCAN+rVV10 potentials and edges of a bulk crystal in our DFT code, 2 runs (2 to 20 atoms): 6 to 7 s each on 16 vCPUs (AMD EPYC, Intel Xeon).", "HSE06 band edges of a bulk crystal in our DFT code, 2 runs (2 to 20 atoms): 4 to 35 s each on 16 vCPUs (AMD EPYC).", "r²SCAN+rVV10 relaxation of a slab in our DFT code, 3 runs (50 to 158 atoms): 76 to 1,366 s each on 16 vCPUs (AMD EPYC).", "r²SCAN+rVV10 single point of a slab in our DFT code, 3 runs (50 to 158 atoms): 57 to 394 s each on 16 vCPUs (AMD EPYC)."]}